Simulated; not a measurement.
{"series": "Ordered monolayers: R = phenyl; bare Nb(110); 3.72 molecules per nm²", "what_changes": "the head", "about": "These values are gathered from the members' own records, and the series may have further members that aren't given here. A pair of members is compared in the methods that have both. The methods disagree on it if two put it in opposite orders, each by more than any stated margin, and it's otherwise too close to tell if one is within that margin. Signs are counted likewise. A percentage is null where the mean size is within the margin. Agreement between methods doesn't show that they're right.", "quantities": [{"quantity": "the energy of the equation, per molecule, in eV", "methods_and_checks": ["Plane-wave PAW DFT in VASP 6.6.1, at 0 K with no vibrations. rev-vdW-DF2 relaxed the structures, and r²SCAN+rVV10, optB88-vdW and BEEF-vdW are single points on those. These calculations missed our marks against measured monolayers, as their changes of work function are off by 69 to 87%, mostly too negative, and their energies are unchecked. A second, harder search of 55 random layers found a packing over 0.1 eV lower for 3 of them, by up to 0.3 eV (16%). It moved their changes of work function, which depend strongly on the packing, by about 0.14 eV (12%) on average, and by up to 1.6 eV."], "members": [{"member": "R–COOH → RCOO* + ½ H₂", "note": "A carboxylate has bent over, and binds through its carbon too, with two single C–O bonds. Its dipole is unlike the upright form's.", "rev-vdW-DF2": -3.43, "r²SCAN+rVV10": -3.76, "optB88-vdW": -3.57, "BEEF-vdW": -2.75}, {"member": "R–PO(OH)₂ → RPO₃H* + ½ H₂", "note": "A ring has leant over, and binds the metal through its own carbons, so its values are unlike an upright layer's, which in BEEF-vdW is often the lower. A proton has passed between the cell's heads, which hold 0 and 2 acidic H, so the equation gives only their average form.", "rev-vdW-DF2": -3.72, "r²SCAN+rVV10": -4.12, "optB88-vdW": -3.77, "BEEF-vdW": -2.77}, {"member": "R–SH → RS* + ½ H₂", "note": "A ring has leant over, and binds the metal through its own carbons, so its values are unlike an upright layer's, which in BEEF-vdW is often the lower.", "rev-vdW-DF2": -3.36, "r²SCAN+rVV10": -3.69, "optB88-vdW": -3.25, "BEEF-vdW": -2.58}], "agreement": {"margin": 0.1, "all methods": {"on_each_member's_sign": {"agree": 3, "disagree": 0}, "on_each_pair's_order": {"agree": 1, "disagree": 0, "too_close_to_tell": 2}}, "r²SCAN+rVV10 against rev-vdW-DF2": {"on_each_member's_sign": {"agree": 3, "disagree": 0}, "on_each_pair's_order": {"agree": 2, "disagree": 0, "too_close_to_tell": 1}, "mean_difference": -0.353, "mean_absolute_difference_as_percent_of_the_mean_size": 10.1, "mean_absolute_difference_in_changes_between_members_as_percent_of_their_mean_size": 19.4}, "optB88-vdW against rev-vdW-DF2": {"on_each_member's_sign": {"agree": 3, "disagree": 0}, "on_each_pair's_order": {"agree": 2, "disagree": 0, "too_close_to_tell": 1}, "mean_difference": -0.0267, "mean_absolute_difference_as_percent_of_the_mean_size": 2.9, "mean_absolute_difference_in_changes_between_members_as_percent_of_their_mean_size": 69.4}, "BEEF-vdW against rev-vdW-DF2": {"on_each_member's_sign": {"agree": 3, "disagree": 0}, "on_each_pair's_order": {"agree": 1, "disagree": 0, "too_close_to_tell": 2}, "mean_difference": 0.803, "mean_absolute_difference_as_percent_of_the_mean_size": 22.9, "mean_absolute_difference_in_changes_between_members_as_percent_of_their_mean_size": 75.0}}}, {"quantity": "the change of work function, in eV", "methods_and_checks": ["Plane-wave PAW DFT in VASP 6.6.1, at 0 K with no vibrations. rev-vdW-DF2 relaxed the structures, and r²SCAN+rVV10, optB88-vdW and BEEF-vdW are single points on those. These calculations missed our marks against measured monolayers, as their changes of work function are off by 69 to 87%, mostly too negative, and their energies are unchecked. A second, harder search of 55 random layers found a packing over 0.1 eV lower for 3 of them, by up to 0.3 eV (16%). It moved their changes of work function, which depend strongly on the packing, by about 0.14 eV (12%) on average, and by up to 1.6 eV."], "members": [{"member": "R–COOH → RCOO* + ½ H₂", "note": "A carboxylate has bent over, and binds through its carbon too, with two single C–O bonds. Its dipole is unlike the upright form's.", "rev-vdW-DF2": -1.13, "r²SCAN+rVV10": -1.27, "optB88-vdW": -1.08, "BEEF-vdW": -0.99}, {"member": "R–PO(OH)₂ → RPO₃H* + ½ H₂", "note": "A ring has leant over, and binds the metal through its own carbons, so its values are unlike an upright layer's, which in BEEF-vdW is often the lower. A proton has passed between the cell's heads, which hold 0 and 2 acidic H, so the equation gives only their average form.", "rev-vdW-DF2": -1.19, "r²SCAN+rVV10": -1.35, "optB88-vdW": -1.15, "BEEF-vdW": -1.06}, {"member": "R–SH → RS* + ½ H₂", "note": "A ring has leant over, and binds the metal through its own carbons, so its values are unlike an upright layer's, which in BEEF-vdW is often the lower.", "rev-vdW-DF2": -1.6, "r²SCAN+rVV10": -1.75, "optB88-vdW": -1.56, "BEEF-vdW": -1.45}], "agreement": {"margin": 0.3, "all methods": {"on_each_member's_sign": {"agree": 3, "disagree": 0}, "on_each_pair's_order": {"agree": 2, "disagree": 0, "too_close_to_tell": 1}}, "r²SCAN+rVV10 against rev-vdW-DF2": {"on_each_member's_sign": {"agree": 3, "disagree": 0}, "on_each_pair's_order": {"agree": 2, "disagree": 0, "too_close_to_tell": 1}, "mean_difference": -0.15, "mean_absolute_difference_as_percent_of_the_mean_size": 11.5, "mean_absolute_difference_in_changes_between_members_as_percent_of_their_mean_size": 4.3}, "optB88-vdW against rev-vdW-DF2": {"on_each_member's_sign": {"agree": 3, "disagree": 0}, "on_each_pair's_order": {"agree": 2, "disagree": 0, "too_close_to_tell": 1}, "mean_difference": 0.0433, "mean_absolute_difference_as_percent_of_the_mean_size": 3.3, "mean_absolute_difference_in_changes_between_members_as_percent_of_their_mean_size": 2.1}, "BEEF-vdW against rev-vdW-DF2": {"on_each_member's_sign": {"agree": 3, "disagree": 0}, "on_each_pair's_order": {"agree": 2, "disagree": 0, "too_close_to_tell": 1}, "mean_difference": 0.14, "mean_absolute_difference_as_percent_of_the_mean_size": 10.7, "mean_absolute_difference_in_changes_between_members_as_percent_of_their_mean_size": 4.3}}}]}